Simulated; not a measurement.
{"property": "nucleation of a metal on a surface: a small cluster, flat against heaped", "metal": "Rh", "atoms": 5, "substrate": "Rh(111)", "series": ["Rh clusters on Rh(111), by the number of atoms", "Clusters of 5 atoms on Rh(111), by the metal", "Clusters of 5 Rh atoms, by the substrate"], "slab": "The slab was cut from the bulk crystal, and its lowest 32 atoms are held. Its cell has 64 atoms.", "method": "Plane-wave PAW DFT, with a dipole correction, a 3×3 k-mesh and 0.15 eV of Gaussian smearing, from which the energies are extrapolated to none. PBEsol (cutoff 420 eV) chose the structures. r²SCAN+rVV10 (450 eV) and RPBE (420 eV) relaxed those again wherever they give a value, with no wider search. Each of these has its own lattice constant. In the DFT code each final energy had a search for lower electronic states with collinear spins, which doesn't try every magnetic order. There is no spin–orbit, zero-point or thermal term, and no vibrations were calculated. The free atom is in each method's lowest state, which needn't be the real atom's.", "search": "The learned potentials PET-MAD-S v1.6.0 and PET-OMat-S v1.0.0 (with D3) relaxed 200 random, grown and altered starts, and any that split or came within 4.3 Å of its periodic image was dropped. PBEsol at 420 eV on a 2×2 k-mesh shifted off Γ began to relax 17 of their low structures, and went on with 5, of which 2 had the full settings. A potential also chose some of the relaxations' steps, but every structure here ends on DFT's own forces (at most 0.06 eV/Å, or 0.08 in the other relaxed methods).", "definitions": "A cluster is heaped if an atom sits on top of others, or stands over 1.2 Å above one and clearly further from the slab, so an upright one counts. Any other is called flat, and can be tilted, puckered or even three-dimensional. Either may be a saddle. One under which a bond of the slab has parted counts apart, as reacted. Reactions, alloying and defects weren't searched for. But for their difference, the energies are of the lower of flat and heaped, and a positive binding is a gain.", "known_errors": "This method missed our own marks against measurements. In r²SCAN+rVV10, dimers' binding on metals had a median error of 47% (0.09 eV; always guessing the measured median gives 34%), too strong in 6 of 14, with the right sign in 10 of 11 changes over 0.1 eV. Lone atoms' binding, nearly all on metals, had a median error of 26% (0.53 eV; always guessing the measured median gives 15%), too strong in 21 of 26, with the right sign in 48 of 62 changes over 0.1 eV. Whether the flat cluster of six is the lower gave the observed wetting in 50 of 59 pairs, and wrongly said 'wets' in 9 and 'does not wet' in 0, while guessing that metals alone are wetted gets 50. No nitride, silica or passivated face was among these. A search of twice the effort from another seed, on 25 random pairs of this sort, ended over 0.1 eV lower for 8 of 129 structures and as much higher for 1 (by at most 1.2 eV, or 11% of that one's binding against free atoms). It found 6 forms that the first hadn't, and missed 3. With a denser mesh (and a metal one layer thicker) or a wider sheet, the binding per atom of 12 clusters of four against free atoms moved by at most 0.09 eV (2%). Heaped less flat moved by at most 0.11 eV (10% of its mean size), but for one case whose new search missed the lowest heap, by 2.0 eV.", "doubts": ["Some of these results are doubtful; see the notes after them."], "energies_eV": {"heaped less flat, for the whole cluster (positive if flat is lower)": {"PBEsol": 0.97, "r²SCAN+rVV10": 0.95, "RPBE": 0.68}, "binding per atom, against lone adatoms": {"PBEsol": 0.79, "r²SCAN+rVV10": 0.76, "RPBE": 0.62}, "binding of the last atom, against a lone adatom": {"PBEsol": 1.26, "r²SCAN+rVV10": 1.12, "RPBE": 0.96}, "energy per atom over the bulk metal": {"PBEsol": 0.93, "r²SCAN+rVV10": 0.86, "RPBE": 0.72}, "binding per atom, against free atoms": {"PBEsol": 5.74, "r²SCAN+rVV10": 4.92, "RPBE": 4.26}, "binding against two clusters, of 3 and 2 atoms": {"PBEsol": 1.58, "r²SCAN+rVV10": 1.4, "RPBE": 1.16}}, "agreement_on_the_sign": {"heaped less flat, for the whole cluster (positive if flat is lower)": "all 3 methods agree", "binding per atom, against lone adatoms": "all 3 methods agree"}, "changes_of_form": ["The methods' values for the flat cluster are of unlike magnetic states, whose atoms' moments sum to 0.0 μB in PBEsol, 6.1 μB in r²SCAN+rVV10 and 3.1 μB in RPBE."], "structures_in_PBEsol": {"surface_cell_ang": [[10.69, 0.0], [5.35, 9.26]], "flat": {"shape": "planar", "raised_atoms": 0, "distances_between_neighbours_ang": [2.55, 2.55, 2.55, 2.57, 2.57, 2.61, 2.61], "each_atom's_nearest_in_the_slab_ang": ["Rh 2.57, Rh 2.59, Rh 2.59", "Rh 2.52, Rh 2.53, Rh 2.63", "Rh 2.55, Rh 2.55, Rh 2.59", "Rh 2.55, Rh 2.55, Rh 2.59", "Rh 2.52, Rh 2.53, Rh 2.63"], "heights_over_the_clean_slab's_highest_atom_but_H_ang": [2.07, 2.07, 2.06, 2.06, 2.07], "largest_move_of_a_slab_atom_but_H_ang": 0.08, "bader_charge_e": -0.04, "atoms'_Hirshfeld_moments_muB": [0.0, 0.0, 0.0, 0.0, 0.0], "moment_of_the_cell_muB": 0.0, "work_function_eV": 4.63, "binding_within_the_cluster_lifted_off_and_frozen_eV": 14.59, "binding_of_that_frozen_cluster_to_the_slab_eV": 14.13, "distance_to_its_periodic_image_ang": 5.6, "atoms_from_its_middle_ang": ["Rh 0.00 -0.93 0.01", "Rh -2.55 -0.88 0.00", "Rh -1.28 1.35 0.00", "Rh 1.28 1.35 0.00", "Rh 2.55 -0.89 0.00"], "nearest_slab_atoms_ang": ["Rh -2.72 0.61 -2.02", "Rh 2.72 0.61 -2.02", "Rh -1.35 -1.80 -2.02", "Rh 1.35 -1.80 -2.03", "Rh -1.34 2.93 -2.00", "Rh 0.00 0.58 -2.08", "Rh 1.34 2.93 -2.00", "Rh 4.01 -1.73 -2.01", "Rh -4.01 -1.73 -2.01"]}, "heaped": {"shape": "three-dimensional", "raised_atoms": 1, "distances_between_neighbours_ang": [2.51, 2.51, 2.52, 2.52, 2.54, 2.54, 2.58, 2.58], "each_atom's_nearest_in_the_slab_ang": ["Rh 2.51, Rh 2.60, Rh 2.61", "Rh 2.47, Rh 2.60, Rh 2.62", "Rh 2.47, Rh 2.60, Rh 2.62", "Rh 2.51, Rh 2.60, Rh 2.61", "Rh 4.10"], "heights_over_the_clean_slab's_highest_atom_but_H_ang": [2.05, 2.02, 2.02, 2.05, 3.78], "largest_move_of_a_slab_atom_but_H_ang": 0.09, "bader_charge_e": 0.1, "atoms'_Hirshfeld_moments_muB": [0.4, 0.4, 0.4, 0.4, 0.3], "moment_of_the_cell_muB": 2.0, "work_function_eV": 4.54, "binding_within_the_cluster_lifted_off_and_frozen_eV": 16.6, "binding_of_that_frozen_cluster_to_the_slab_eV": 11.15, "distance_to_its_periodic_image_ang": 7.2, "atoms_from_its_middle_ang": ["Rh -0.49 1.75 -0.33", "Rh 0.48 -1.74 -0.37", "Rh 1.75 0.46 -0.37", "Rh -1.76 -0.45 -0.33", "Rh 0.02 -0.01 1.40"], "nearest_slab_atoms_ang": ["Rh 0.67 1.17 -2.47", "Rh -0.67 -1.17 -2.47", "Rh 2.07 -1.19 -2.35", "Rh -2.02 1.17 -2.35", "Rh -3.33 -1.16 -2.29", "Rh -0.66 3.47 -2.29", "Rh 3.37 1.15 -2.30", "Rh 0.69 -3.50 -2.30"]}}, "lone_adatom": {"binding_against_the_free_atom_eV": {"PBEsol": 4.95, "r²SCAN+rVV10": 4.17, "RPBE": 3.64}, "in_PBEsol": {"each_atom's_nearest_in_the_slab_ang": ["Rh 2.44, Rh 2.44, Rh 2.45"], "heights_over_the_clean_slab's_highest_atom_but_H_ang": [1.86], "largest_move_of_a_slab_atom_but_H_ang": 0.09, "bader_charge_e": 0.02, "atoms'_Hirshfeld_moments_muB": [0.0], "moment_of_the_cell_muB": 0.0, "work_function_eV": 4.86}}, "free_atom's_unpaired_electrons": {"PBEsol": 3.0, "r²SCAN+rVV10": 3.0, "RPBE": 3.0}, "bulk_metal_cohesive_energy_eV": {"PBEsol": 6.68, "r²SCAN+rVV10": 5.79, "RPBE": 4.99}, "clean_slab_in_PBEsol": {"work_function_eV": 5.29}, "other_runs": "Those of the lone adatom, the clean slab and the other references are in this pair's record of two atoms, and each smaller cluster's in its own.", "notes_on_the_results": {"doubts": ["The program questioned the state or energy of the flat cluster in r²SCAN+rVV10 (lower_energy_magnetic_state).", "The clean slab is magnetic in r²SCAN+rVV10, which may be an artefact, and the energies there include whatever of that magnetism the metal quenches."]}, "run_times": ["search for a cluster's structures on the learned potential PET-MAD-S v1.6.0 (69 atoms): 245 s on 8 vCPUs (Intel Xeon).", "search for a cluster's structures on the learned potential PET-OMat-S v1.0.0 (69 atoms): 151 s on 8 vCPUs (AMD EPYC).", "PBEsol points of a first look at a cluster (first steps chosen on PET-MAD-S v1.6.0, corrected to them), in the DFT code, 11 runs (69 atoms): 158 to 319 s each on 8 vCPUs (AMD EPYC, Intel Xeon).", "PBEsol points of a first look at a cluster (first steps chosen on PET-OMat-S v1.0.0, corrected to them), in the DFT code, 6 runs (69 atoms): 164 to 201 s each on 8 vCPUs (AMD EPYC, Intel Xeon).", "PBEsol points that relax a cluster (first steps chosen on PET-MAD-S v1.6.0, corrected to them), in the DFT code (69 atoms): 160 s on 8 vCPUs (Intel Xeon).", "PBEsol points that relax a cluster, with the search for lower states (first steps chosen on PET-OMat-S v1.0.0, corrected to them), in the DFT code (69 atoms): 412 s on 16 vCPUs (AMD EPYC).", "PBEsol points that relax a cluster, with the search for lower states (first steps chosen on PET-MAD-S v1.6.0, corrected to them), in the DFT code (69 atoms): 546 s on 16 vCPUs (AMD EPYC).", "r²SCAN+rVV10 points that relax a cluster, with the search for lower states (first steps chosen on PET-OMat-S v1.0.0, corrected to them), in the DFT code (69 atoms): 778 s on 16 vCPUs (AMD EPYC).", "RPBE points that relax a cluster, with the search for lower states (first steps chosen on PET-OMat-S v1.0.0, corrected to them), in the DFT code (69 atoms): 1,356 s on 16 vCPUs (AMD EPYC).", "PBEsol single points of a cluster lifted off its slab, with the search for lower states, in the DFT code, 2 runs (5 atoms): 49 to 55 s each on 8 vCPUs (AMD EPYC, Intel Xeon).", "r²SCAN+rVV10 points that relax a cluster, with the search for lower states (first steps chosen on PET-MAD-S v1.6.0, corrected to them), in the DFT code (69 atoms): 1,035 s on 16 vCPUs (Intel Xeon).", "RPBE points that relax a cluster, with the search for lower states (first steps chosen on PET-MAD-S v1.6.0, corrected to them), in the DFT code (69 atoms): 933 s on 16 vCPUs (Intel Xeon)."]}